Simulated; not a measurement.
{"material": "amorphous Al₇₅Mg₁₉Si₆ oxide", "family": "silicate, aluminate and oxynitride glasses", "design": {"Al": 75, "Mg": 19, "Sr": 0, "La": 0, "Y": 0, "Sc": 0, "Ta": 0, "Ti": 0, "nitrogen": 0}, "nominal_atomic_percent": {"Al": 30.8, "Mg": 7.8, "Si": 2.46, "O": 58.93}, "method": "One small cell of this glass, which a learned potential quenched from the melt. r²SCAN in the DFT code relaxed the atoms without spin, in a cell whose volume the potential had set, and HSE06 was run on the result. A gap lies between a cell's highest filled and lowest empty levels at Γ, so tail and defect states count. The formation energy is from the elements' crystals and O₂ and N₂ molecules, with no correction. The quench is many orders of magnitude faster than any real melt's, and the glass has no hydrogen or pores, so a deposited film may be denser or lighter. This composition may crystallise or unmix when it is really melted.", "check_against_measurements": "None of these values has been checked against measurements.", "atoms_in_the_cell": {"Al": 24, "Mg": 6, "O": 46, "Si": 2}, "shows_crystalline_order": false, "formation_energy_ev_per_atom": -3.069, "r2scan_gap_ev": 3.809, "hse06_gap_ev": 4.877, "relaxation": {"converged": true, "steps": 4, "energy_change_ev": -0.034, "largest_force_left_ev_per_angstrom": 0.054}, "structure_from_the_learned_potential": {"cubic_cell_side_angstrom": 9.727, "positions_angstrom": {"Al": [[5.338, 4.03, 4.96], [8.47, 5.239, 1.854], [5.186, 8.905, 6.556], [3.649, 8.975, 2.11], [1.76, 6.389, 2.567], [5.843, 4.916, 8.109], [8.075, 2.859, 3.619], [3.342, 1.424, 5.383], [3.33, 3.591, 7.497], [6.667, 7.836, 1.639], [8.024, 5.048, 5.88], [3.028, 5.941, 9.342], [5.149, 9.205, 9.622], [1.075, 1.838, 2.994], [1.155, 9.502, 5.418], [9.624, 8.954, 2.414], [2.52, 1.643, 0.212], [5.996, 6.907, 4.463], [2.992, 7.14, 4.845], [5.39, 2.626, 0.138], [4.014, 2.356, 2.667], [8.312, 4.192, 8.817], [5.91, 0.33, 3.859], [0.251, 7.094, 9.679]], "Mg": [[2.474, 9.123, 8.192], [1.32, 4.063, 5.047], [1.144, 6.293, 7.184], [9.517, 6.894, 4.66], [4.968, 5.364, 1.779], [7.854, 1.044, 1.265]], "O": [[2.686, 0.096, 6.372], [9.208, 2.875, 8.162], [8.42, 0.458, 8.771], [3.77, 2.591, 8.964], [6.925, 8.788, 6.919], [7.169, 3.734, 4.967], [6.725, 8.238, 9.433], [5.96, 1.01, 0.348], [0.08, 8.77, 4.128], [8.064, 8.83, 1.72], [2.371, 4.926, 8.035], [7.579, 6.496, 5.039], [7.192, 1.372, 3.342], [2.836, 5.71, 1.34], [5.194, 5.437, 3.91], [0.823, 7.741, 1.482], [6.934, 6.12, 1.808], [6.607, 3.649, 9.147], [0.042, 0.64, 6.535], [2.312, 5.624, 4.208], [4.475, 0.645, 2.825], [4.417, 8.916, 8.097], [0.016, 5.848, 2.926], [9.165, 5.425, 0.139], [2.836, 7.884, 3.215], [1.574, 7.633, 5.828], [9.085, 7.713, 8.302], [8.087, 3.547, 2.002], [1.864, 7.243, 8.838], [7.492, 5.196, 7.539], [4.271, 2.782, 4.335], [2.528, 2.858, 6.169], [2.033, 0.96, 4.172], [0.024, 5.232, 5.97], [5.07, 0.55, 5.424], [4.629, 7.462, 5.57], [4.907, 8.06, 1.288], [1.307, 1.081, 8.817], [3.242, 0.058, 0.547], [6.182, 8.34, 3.478], [2.399, 2.363, 1.862], [4.763, 5.698, 9.198], [4.957, 3.375, 1.65], [0.096, 2.895, 3.993], [0.12, 0.903, 1.914], [4.922, 4.192, 6.748]], "Si": [[9.623, 1.314, 7.982], [7.786, 8.709, 8.277]]}}, "structure_relaxed_by_dft": {"cubic_cell_side_angstrom": 9.727, "positions_angstrom": {"Al": [[5.341, 4.031, 4.949], [8.472, 5.238, 1.866], [5.184, 8.911, 6.557], [3.657, 8.97, 2.115], [1.758, 6.38, 2.577], [5.839, 4.913, 8.112], [8.08, 2.855, 3.618], [3.342, 1.416, 5.379], [3.322, 3.58, 7.496], [6.674, 7.831, 1.635], [8.025, 5.049, 5.881], [3.02, 5.927, 9.343], [5.154, 9.198, 9.621], [1.071, 1.84, 2.988], [1.162, 9.511, 5.416], [9.63, 8.958, 2.411], [2.511, 1.632, 0.223], [5.995, 6.915, 4.462], [2.992, 7.135, 4.846], [5.388, 2.617, 0.143], [4.017, 2.353, 2.666], [8.306, 4.196, 8.823], [5.921, 0.333, 3.864], [0.251, 7.108, 9.687]], "Mg": [[2.477, 9.121, 8.191], [1.32, 4.059, 5.054], [1.142, 6.292, 7.177], [9.509, 6.917, 4.661], [4.962, 5.372, 1.772], [7.854, 1.028, 1.269]], "O": [[2.69, 0.096, 6.372], [9.213, 2.884, 8.17], [8.417, 0.467, 8.771], [3.768, 2.576, 8.964], [6.922, 8.787, 6.917], [7.171, 3.744, 4.961], [6.723, 8.239, 9.428], [5.962, 1.005, 0.35], [0.085, 8.786, 4.125], [8.072, 8.822, 1.716], [2.367, 4.92, 8.027], [7.572, 6.499, 5.049], [7.2, 1.373, 3.33], [2.836, 5.704, 1.341], [5.193, 5.444, 3.908], [0.833, 7.741, 1.487], [6.929, 6.112, 1.807], [6.6, 3.645, 9.148], [0.049, 0.659, 6.533], [2.308, 5.619, 4.217], [4.486, 0.647, 2.818], [4.417, 8.907, 8.099], [0.011, 5.855, 2.934], [9.161, 5.435, 0.144], [2.84, 7.878, 3.216], [1.571, 7.631, 5.826], [9.082, 7.718, 8.307], [8.108, 3.54, 1.994], [1.857, 7.232, 8.835], [7.486, 5.204, 7.541], [4.27, 2.786, 4.331], [2.528, 2.842, 6.178], [2.039, 0.967, 4.163], [0.02, 5.239, 5.962], [5.078, 0.56, 5.43], [4.633, 7.464, 5.577], [4.909, 8.054, 1.282], [1.304, 1.084, 8.816], [3.237, 0.046, 0.548], [6.18, 8.343, 3.476], [2.399, 2.376, 1.862], [4.751, 5.675, 9.202], [4.951, 3.376, 1.645], [0.102, 2.902, 3.988], [0.12, 0.906, 1.905], [4.916, 4.197, 6.746]], "Si": [[9.621, 1.321, 7.981], [7.781, 8.714, 8.277]]}}, "run_times": ["a learned potential's quench at 7 K/ps in LAMMPS, 4 melts to a run, 4 runs (397 to 402 atoms): 3,719 to 5,230 s each on 4 vCPUs (AMD EPYC).", "a learned potential's quench of 6 small cells in LAMMPS (78 atoms): 343 s on 4 vCPUs (AMD EPYC).", "r²SCAN relaxation, 6 runs (78 atoms): 10 to 30 s each on 16 vCPUs (AMD EPYC, Intel Xeon).", "r²SCAN single point, 6 runs (78 atoms): 5 to 10 s each on 16 vCPUs (AMD EPYC).", "HSE06 single point, 6 runs (78 atoms): 11 to 23 s each on 16 vCPUs (AMD EPYC, Intel Xeon)."]}